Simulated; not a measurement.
{"material": "P6₃mc MoN(11-20) on P4₂/mnm MnF₂(101)", "family": "metals on semiconductors and insulators", "design": {"substrate": "MnF2", "film": "MoN", "fit": 1}, "method": "One abrupt interface between two stoichiometric slabs in vacuum, at 0 K, with the film strained to the substrate. Indices are on the axes of each space group's standard setting. Each crystal was relaxed beforehand in r²SCAN+rVV10 in VASP. The learned potential PET-MAD ranked its faces and endings, and with D3 chose the arrangement, and but for magnetic metals and some other magnets set the film's thinning and inner displacements and each slab's far face, which DFT holds as they are. r²SCAN+rVV10 in our DFT code (PAW, 480 eV, dipole correction) relaxed up to 6 Å on each side of the interface, and the same atoms of each slab alone, for up to three pairs of endings. The values are those of the pair with the highest work of separation less the cost of its two cuts, which is the potential's less what the bare slabs gain in DFT. Band edges are those of the unstrained bulk crystals in HSE06, plus any spin–orbit shift from r²SCAN in VASP, lined up by the atoms' potentials in each slab's middle, and followed to the interface along any field there.", "check_against_measurements": {"summary": "The barriers were compared with published measurements on 249 pairs, whatever face was measured and with a pair's two barriers related by its measured gap, and were 0.45 eV off for electrons and 0.53 for holes (root mean square), with the largest misses on wide gaps. Their differences between two substrates under one metal beat predicting none, though for electrons only narrowly without the gaps of over 5 eV, but those between two metals on one substrate didn't: they were 0.44 eV off against 0.38, though 70% of those measured at 0.2 eV or more had the right sign. The works were compared with those of 62 pairs, mostly from liquid drops on ceramics or glass and then raised by 28% (the median by which the solid metals' calculated surface energies exceed their liquids' measured surface tensions), and were 0.76 J/m² too high on average, most of all on nitrides, SiC and diamond, and their differences were worse than predicting none (1.04 against 0.54 J/m²). The dipole is unchecked. Where two metals' barriers were calculated to differ by 0.65 eV or more, the measured difference was typically a third of that, so a ranking of metals is the calculation's, and may not hold in real contacts. The 25 electron barriers that were calculated at 0.6 eV or less, with 1.5 eV or more for holes, were 0.5 eV too low on average. About a fifth of the library was added after this comparison: most of its magnets, ordered alloys and semimetals, every crystal of over 24 atoms, and those with Pr, Nd or a noble gas. Eleven electron barriers with those metals, seven of them Cr's, were then 0.77 eV off, or 0.43 without Cr on BN, which was 2.2 eV too low. Three more were stopped unfinished.", "properties": {"electron barrier": {"bar": "missed, with an error in a change of substrate of 0.63 eV, against a bar of 0.40 and 1.31 for predicting no change", "least_change_taken_as_resolved": "0.65 eV"}, "hole barrier": {"bar": "missed, with an error in a change of substrate of 0.80 eV, against a bar of 0.40 and 1.71 for predicting no change", "least_change_taken_as_resolved": "0.8 eV"}}, "failed": {"a barrier's change between two metals on one substrate": "an error of 0.44 eV, against a bar of 0.40 and 0.38 for predicting no change", "work of separation": "an error in a change of 1.04 J/m², against a bar of 0.45 and 0.54 for predicting no change"}}, "known_limit": "Against measurements of liquid metals on crystals with a gap, this method's works of separation did worse than predicting no change. They are those of ideal, clean faces, and can be many times the measured ones, above all on diamond, SiC and nitrides.", "warnings": ["HSE06 can miss a magnet's gap by over 1 eV. It makes those of iron(III)'s and chromium(III)'s oxides too wide, and those of manganese(II)'s compounds too narrow.", "Nothing tests how far the two crystals would react in time, or whether this interface could be grown. Other faces, endings or oxygen contents can give very different values."], "caution": "Some of these results are doubtful; see the notes after them.", "substrate": {"formula": "MnF2", "space_group": "P4_2/mnm", "lattice_lengths_A": [4.835, 4.835, 3.29], "face": "(101)", "cells_in_the_ending": 1, "outer_planes_before_relaxing": "F₂, Mn₂ at 0.8 Å, F₂ at 1.7 Å, F₂ at 2.7 Å", "on_the_relaxed_bare_face": "each element's outermost atom lies at a depth of 0.0 Å for F and 0.8 Å for Mn", "space_group_note": "The group is that without the spins. The cell was relaxed in a magnetic order of lower symmetry.", "hse06_gap_eV": 4.82, "r2scan_rvv10_gap_without_spin_orbit_coupling_eV": 2.88, "spin_orbit_coupling_included": false, "bare_ionisation_energy_eV": 7.04, "bare_electron_affinity_eV": 2.23}, "film": {"formula": "MoN", "space_group": "P6_3mc", "lattice_lengths_A": [5.733, 5.733, 5.637], "face": "(11-20)", "cells_in_the_ending": 1, "outer_planes_before_relaxing": "Mo₄N₄, Mo₄N₄ at 1.5 Å, Mo₄N₄ at 3.0 Å", "on_the_relaxed_bare_face": "each element's outermost atom lies at a depth of 0.0 Å for N and 0.1 Å for Mo", "note": "The lattice lengths are the unstrained crystal's, and the bare levels the strained film's.", "bare_work_function_eV": 4.04}, "fit": "1 cell of MoN(11-20) on 2 of MnF₂(101), with [0001] along [10-1], in 56.6 Å² and 164 atoms; the film is strained by +3.8% and −2.6% in the plane and −0.5% along its normal", "values": {"electron_barrier_eV": 2.09, "hole_barrier_eV": 2.73, "work_of_separation_J_per_m2": 1.79, "shortest_distance_across_A": 2.08, "interface_dipole_eV": -0.28}, "standard_errors": {"work_of_separation_J_per_m2": 0.01, "electron_barrier_eV": 0.2, "hole_barrier_eV": 0.2, "interface_dipole_eV": 0.16, "shortest_distance_across_A": 0.03}, "definitions": {"electron_barrier_eV": "The substrate's conduction edge less the Fermi level.", "hole_barrier_eV": "The Fermi level less the substrate's valence edge.", "work_of_separation_J_per_m2": "The energy to part the interface into two relaxed slabs, with the film still strained.", "shortest_distance_across_A": "The shortest distance between an atom of the substrate and one of the film.", "interface_dipole_eV": "How far joining raises the film's levels against the substrate's, from where a common vacuum level puts them.", "standard_errors": "Rough allowances for tied endings, a field in a slab, charge in r²SCAN's bands or a semimetal's gap on the k-mesh. They aren't statistical, and leave out the method's own error."}, "search": ["the learned potential PET-MAD, with D3's dispersion, relaxed 48 placings of 3 pairs of endings, and has a work of separation of 1.89 J/m² for this one", "MnF₂ ends, before relaxing and in one cell of its face, in F₂, Mn₂ at 0.8 Å, F₂ at 1.7 Å, F₂ at 2.7 Å", "MoN ends, before relaxing and in one cell of its face, in Mo₄N₄, Mo₄N₄ at 1.5 Å, Mo₄N₄ at 3.0 Å", "the potential has no spin, and was given Zn in place of Mn", "in the search, magnetic MnF₂ kept its bulk's structure throughout"], "other_endings": ["in the same DFT with MoN ending in Mo₄N₄, Mo₄N₄ at 1.4 Å, Mo₄N₄ at 2.9 Å, which ranks 0.08 J/m² behind: electron barrier 1.70 eV, hole barrier 3.12 eV, dipole +0.03 eV and work of separation 1.77 J/m², with a bare work function of 3.96 eV for MoN and Mo–F nearest across (its joined cell's furthest atom, of F, moved 0.49 Å; less sure, for an unsettled relaxation)", "in the same DFT with MoN ending in Mo₂N₂, Mo₄N₄ at 1.5 Å, Mo₄N₄ at 3.0 Å (the cut goes through a plane of Mo₄N₄, and leaves it partly filled, with Mo₂N₂), which ranks 0.65 J/m² behind: electron barrier 1.84 eV, hole barrier 2.98 eV, dipole +0.35 eV and work of separation 0.90 J/m², with a bare work function of 4.41 eV for MoN and N–Mn nearest across (its joined cell's furthest atom, of F, moved 0.88 Å; less sure, for a rearranged bare slab, the start of a reaction or of mixing and an unsettled relaxation)", "another pair of endings ties with the first, in this ranking or in the potential's alone, so its values could have come first"], "bonding": "shortest distance across 2.08 Å (N–Mn, the film's atom first); contacts within 1.17 times their covalent radii and 0.7 Å of both atoms' shortest: N–Mn 7.1 per nm² at 2.08–2.11 Å, Mo–F 7.1 per nm² at 2.16 Å", "magnetism": ["bulk MnF₂ is antiferromagnetic, with 4.6 µB on Mn, which came lowest from 7 collinear starts in VASP's r²SCAN before it was relaxed, by 15 meV for each magnetic atom; longer and non-collinear orders weren't tried, and the real crystal's may differ", "in our DFT code's spheres, which differ from VASP's, its magnetic atoms nearest the interface have 4.0 to 4.1 µB on Mn, against 4.1 µB on Mn at the bare face; inside the slab they have 4.2 µB on Mn", "MnF₂'s cells are counted as magnetic ones, and its slab's moments needn't cancel", "with spins started as in the bulk, the joined cell has 0.0 µB, and its parts 0.0"], "moments_of_the_structures_atoms_bohr_magnetons": [0.0, -0.0, 4.17, -4.17, -0.03, 0.03, -0.03, 0.03, 4.2, -4.2, -0.03, 0.03, -0.03, 0.03, 4.2, -4.2, -0.03, 0.03, -0.03, 0.03, 4.2, -4.2, -0.03, 0.03, -0.03, 0.03, 4.2, -4.2, -0.03, 0.03, -0.03, 0.03, 4.21, -4.22, -0.02, 0.02, -0.03, 0.03, 4.04, -4.05, 0.01, -0.01, 0.0, -0.0, 4.17, -4.17, -0.03, 0.03, -0.03, 0.03, 4.2, -4.2, -0.03, 0.03, -0.03, 0.03, 4.2, -4.2, -0.03, 0.03, -0.03, 0.03, 4.2, -4.2, -0.03, 0.03, -0.03, 0.03, 4.2, -4.2, -0.03, 0.03, -0.03, 0.03, 4.22, -4.22, -0.02, 0.02, -0.03, 0.02, 4.07, -4.06, 0.01, -0.01, -0.0, 0.0, -0.0, 0.0, -0.0, 0.0, -0.0, 0.0, 0.0, 0.0, 0.0, -0.0, -0.0, 0.0, 0.0, -0.0, -0.0, 0.0, -0.0, 0.0, -0.0, 0.0, -0.0, 0.0, -0.0, 0.0, -0.0, -0.0, 0.0, 0.0, 0.0, 0.0, -0.0, 0.0, -0.0, 0.0, 0.0, -0.0, 0.0, -0.0, -0.0, 0.0, 0.0, 0.0, -0.0, 0.0, 0.0, -0.0, -0.01, 0.01, 0.0, -0.0, -0.0, 0.0, 0.0, 0.0, 0.0, -0.0, 0.0, -0.0, 0.0, -0.0, 0.01, -0.01, 0.02, -0.01, -0.02, 0.01, -0.0, 0.0, -0.0, 0.0, -0.02, 0.03, -0.02, 0.03, -0.02, 0.02, -0.04, 0.03], "structure": {"cell_A": [[0.0, 5.848, 0.0], [-9.671, 0.0, 0.0], [0.0, 0.0, 46.08]], "symbols": "F F Mn Mn F F F F Mn Mn F F F F Mn Mn F F F F Mn Mn F F F F Mn Mn F F F F Mn Mn F F F F Mn Mn F F F F Mn Mn F F F F Mn Mn F F F F Mn Mn F F F F Mn Mn F F F F Mn Mn F F F F Mn Mn F F F F Mn Mn F F Mo Mo Mo Mo N N N N Mo Mo N N N N Mo Mo Mo Mo Mo Mo N N N N Mo Mo N N N N Mo Mo Mo Mo Mo Mo N N N N Mo Mo N N N N Mo Mo Mo Mo Mo Mo N N N N Mo Mo N N N N Mo Mo Mo Mo Mo Mo N N N N Mo Mo N N N N Mo Mo", "substrate_atoms": 84, "positions_from_the_learned_potential_A": [[-3.37, 4.04, 6.77], [-3.89, 1.11, 6.77], [-0.0, 5.25, 7.6], [-2.42, 2.33, 7.6], [-1.47, 0.62, 8.42], [-0.95, 3.55, 8.42], [-3.37, 2.19, 9.49], [-3.89, 5.11, 9.49], [-0.0, 3.4, 10.32], [-2.42, 0.48, 10.32], [-1.47, 4.62, 11.14], [-0.95, 1.69, 11.14], [-3.37, 0.34, 12.21], [-3.89, 3.26, 12.21], [0.0, 1.55, 13.04], [-2.42, 4.48, 13.04], [-1.47, 2.77, 13.86], [-0.95, 5.69, 13.86], [-3.37, 4.34, 14.93], [-3.89, 1.41, 14.93], [0.0, 5.55, 15.76], [-2.42, 2.63, 15.76], [-1.47, 0.92, 16.58], [-0.95, 3.84, 16.58], [-3.37, 2.49, 17.65], [-3.89, 5.41, 17.65], [0.0, 3.7, 18.48], [-2.42, 0.78, 18.48], [-1.47, 4.92, 19.3], [-0.95, 1.99, 19.3], [-3.37, 0.64, 20.37], [-3.89, 3.56, 20.37], [0.0, 1.85, 21.2], [-2.42, 4.77, 21.2], [-1.47, 3.07, 22.02], [-0.95, 0.14, 22.02], [-3.37, 4.63, 23.09], [-3.89, 1.71, 23.09], [-4.84, -0.0, 23.92], [-2.42, 2.92, 23.92], [-1.47, 1.22, 24.74], [-0.95, 4.14, 24.74], [-8.2, 4.04, 6.77], [-8.72, 1.11, 6.77], [-4.84, 5.25, 7.6], [-7.25, 2.33, 7.6], [-6.31, 0.62, 8.42], [-5.78, 3.55, 8.42], [-8.2, 2.19, 9.49], [-8.72, 5.11, 9.49], [-4.84, 3.4, 10.32], [-7.25, 0.48, 10.32], [-6.31, 4.62, 11.14], [-5.78, 1.69, 11.14], [-8.2, 0.34, 12.21], [-8.72, 3.26, 12.21], [-4.84, 1.55, 13.04], [-7.25, 4.48, 13.04], [-6.31, 2.77, 13.86], [-5.78, 5.69, 13.86], [-8.2, 4.34, 14.93], [-8.72, 1.41, 14.93], [-4.84, 5.55, 15.76], [-7.25, 2.63, 15.76], [-6.31, 0.92, 16.58], [-5.78, 3.84, 16.58], [-8.2, 2.49, 17.65], [-8.72, 5.41, 17.65], [-4.84, 3.7, 18.48], [-7.25, 0.78, 18.48], [-6.31, 4.92, 19.3], [-5.78, 1.99, 19.3], [-8.2, 0.64, 20.37], [-8.72, 3.56, 20.37], [-4.84, 1.85, 21.2], [-7.25, 4.77, 21.2], [-6.31, 3.07, 22.02], [-5.78, 0.14, 22.02], [-8.2, 4.63, 23.09], [-8.72, 1.71, 23.09], [0.0, 0.0, 23.92], [-7.25, 2.92, 23.92], [-6.31, 1.22, 24.74], [-5.78, 4.14, 24.74], [-8.51, 4.46, 39.11], [-8.49, 1.53, 39.12], [-3.7, 1.56, 39.12], [-3.62, 4.48, 39.12], [-5.15, 2.99, 39.31], [-2.17, 0.05, 39.31], [-0.31, 3.0, 39.31], [-7.0, 0.08, 39.31], [-6.07, 4.46, 38.19], [-1.24, 1.52, 38.18], [-9.32, 0.08, 37.93], [-7.67, 3.0, 37.94], [-4.48, 0.05, 37.93], [-2.83, 2.98, 37.94], [-1.23, 4.45, 37.88], [-6.08, 1.53, 37.88], [-3.6, 4.47, 36.44], [-3.72, 1.55, 36.49], [-8.43, 1.51, 36.45], [-8.56, 4.44, 36.48], [-0.46, 2.91, 36.52], [-6.85, 5.83, 36.51], [-5.29, 3.08, 36.52], [-2.02, 0.16, 36.51], [-1.24, 4.45, 35.22], [-6.08, 1.53, 35.22], [-4.44, 0.11, 35.07], [-2.86, 2.98, 35.08], [-9.28, 0.04, 35.07], [-7.7, 3.01, 35.08], [-6.06, 4.46, 34.98], [-1.23, 1.52, 34.98], [-8.4, 4.47, 33.6], [-8.6, 1.55, 33.68], [-3.53, 1.52, 33.6], [-3.75, 4.45, 33.68], [-5.26, 2.88, 33.64], [-2.01, 5.8, 33.64], [-0.44, 3.11, 33.65], [-6.86, 0.17, 33.64], [-6.06, 4.45, 32.34], [-1.22, 1.54, 32.33], [-9.27, 0.11, 32.22], [-7.69, 2.96, 32.22], [-4.44, 0.05, 32.21], [-2.85, 3.02, 32.21], [-1.22, 4.46, 32.09], [-6.06, 1.52, 32.09], [-3.58, 4.46, 30.69], [-3.73, 1.54, 30.82], [-8.42, 1.52, 30.69], [-8.55, 4.45, 30.83], [-0.43, 2.92, 30.81], [-6.86, 5.85, 30.8], [-5.26, 3.07, 30.82], [-2.02, 0.15, 30.8], [-1.24, 4.44, 29.47], [-6.07, 1.54, 29.47], [-4.42, 0.1, 29.34], [-2.85, 2.94, 29.35], [-9.25, 0.03, 29.35], [-7.68, 3.04, 29.36], [-6.02, 4.47, 29.37], [-1.17, 1.52, 29.36], [-8.46, 4.46, 27.78], [-8.49, 1.53, 27.9], [-3.64, 1.53, 27.78], [-3.64, 4.45, 27.89], [-5.25, 2.96, 27.97], [-2.01, 0.05, 27.95], [-0.42, 3.02, 27.97], [-6.84, 0.08, 27.96], [-6.06, 4.44, 26.78], [-1.2, 1.53, 26.78], [-9.34, 0.08, 26.45], [-7.58, 2.99, 26.46], [-4.5, 0.06, 26.44], [-2.75, 2.99, 26.46], [-1.21, 4.45, 26.75], [-6.02, 1.51, 26.76]], "relaxed_positions_A": [[-3.37, 4.04, 6.77], [-3.89, 1.11, 6.77], [0.0, 5.25, 7.6], [-2.42, 2.33, 7.6], [-1.47, 0.62, 8.42], [-0.95, 3.55, 8.42], [-3.37, 2.19, 9.49], [-3.89, 5.11, 9.49], [0.0, 3.4, 10.32], [-2.42, 0.48, 10.32], [-1.47, 4.62, 11.14], [-0.95, 1.69, 11.14], [-3.37, 0.34, 12.21], [-3.89, 3.26, 12.21], [0.0, 1.55, 13.04], [-2.42, 4.48, 13.04], [-1.47, 2.77, 13.86], [-0.95, 5.69, 13.86], [-3.37, 4.34, 14.93], [-3.89, 1.41, 14.93], [0.0, 5.55, 15.76], [-2.42, 2.63, 15.76], [-1.47, 0.92, 16.58], [-0.95, 3.84, 16.58], [-3.37, 2.49, 17.65], [-3.89, 5.41, 17.65], [0.0, 3.7, 18.48], [-2.42, 0.78, 18.48], [-1.47, 4.92, 19.3], [-0.95, 1.99, 19.3], [-3.33, 0.61, 20.41], [-3.92, 3.54, 20.41], [-0.06, 1.78, 21.23], [-2.36, 4.7, 21.22], [-1.61, 2.9, 22.09], [-0.81, -0.02, 22.09], [-3.26, 4.65, 23.13], [-3.99, 1.73, 23.13], [-4.63, -0.02, 24.05], [-2.62, 2.9, 24.06], [-1.89, 0.69, 24.65], [-0.6, 3.75, 24.57], [-8.2, 4.04, 6.77], [-8.72, 1.11, 6.77], [-4.84, 5.25, 7.6], [-7.25, 2.33, 7.6], [-6.31, 0.62, 8.42], [-5.78, 3.55, 8.42], [-8.2, 2.19, 9.49], [-8.72, 5.11, 9.49], [-4.84, 3.4, 10.32], [-7.25, 0.48, 10.32], [-6.31, 4.62, 11.14], [-5.78, 1.69, 11.14], [-8.2, 0.34, 12.21], [-8.72, 3.26, 12.21], [-4.84, 1.55, 13.04], [-7.25, 4.48, 13.04], [-6.31, 2.77, 13.86], [-5.78, 5.69, 13.86], [-8.2, 4.34, 14.93], [-8.72, 1.41, 14.93], [-4.84, 5.55, 15.76], [-7.25, 2.63, 15.76], [-6.31, 0.92, 16.58], [-5.78, 3.84, 16.58], [-8.2, 2.49, 17.65], [-8.72, 5.41, 17.65], [-4.84, 3.7, 18.48], [-7.25, 0.78, 18.48], [-6.31, 4.92, 19.3], [-5.78, 1.99, 19.3], [-8.16, 0.62, 20.42], [-8.76, 3.55, 20.42], [-4.9, 1.78, 21.22], [-7.19, 4.71, 21.23], [-6.44, 2.9, 22.09], [-5.64, -0.03, 22.09], [-8.06, 4.67, 23.16], [-8.87, 1.75, 23.16], [0.18, -0.04, 24.06], [-7.44, 2.89, 24.06], [-6.66, 0.81, 24.57], [-5.36, 3.58, 24.67], [-8.51, 4.6, 38.78], [-8.49, 1.68, 38.79], [-3.7, 1.7, 38.78], [-3.62, 4.62, 38.79], [-5.15, 3.13, 38.98], [-2.17, 0.2, 38.98], [-0.31, 3.15, 38.98], [-7.0, 0.23, 38.98], [-6.07, 4.6, 37.86], [-1.24, 1.67, 37.85], [-9.32, 0.23, 37.6], [-7.67, 3.15, 37.61], [-4.48, 0.2, 37.6], [-2.83, 3.12, 37.61], [-1.23, 4.6, 37.55], [-6.08, 1.67, 37.55], [-3.6, 4.62, 36.11], [-3.72, 1.69, 36.16], [-8.43, 1.66, 36.12], [-8.56, 4.58, 36.15], [-0.46, 3.05, 36.19], [-6.85, 5.97, 36.18], [-5.29, 3.22, 36.18], [-2.02, 0.31, 36.18], [-1.24, 4.59, 34.89], [-6.08, 1.68, 34.89], [-4.44, 0.25, 34.74], [-2.86, 3.12, 34.75], [-9.28, 0.18, 34.74], [-7.7, 3.15, 34.75], [-6.06, 4.6, 34.65], [-1.23, 1.67, 34.65], [-8.4, 4.61, 33.27], [-8.6, 1.69, 33.35], [-3.53, 1.66, 33.27], [-3.75, 4.59, 33.35], [-5.26, 3.03, 33.31], [-2.01, 5.95, 33.31], [-0.44, 3.25, 33.32], [-6.86, 0.32, 33.31], [-6.06, 4.59, 32.01], [-1.22, 1.69, 32.0], [-9.27, 0.25, 31.89], [-7.69, 3.11, 31.89], [-4.44, 0.2, 31.88], [-2.85, 3.17, 31.88], [-1.22, 4.61, 31.76], [-6.06, 1.67, 31.76], [-3.54, 4.58, 30.39], [-3.74, 1.66, 30.45], [-8.44, 1.71, 30.38], [-8.5, 4.64, 30.48], [-0.43, 3.08, 30.49], [-6.85, 6.01, 30.48], [-5.27, 3.26, 30.47], [-2.01, 0.33, 30.47], [-1.22, 4.55, 29.13], [-6.04, 1.62, 29.12], [-4.45, 0.19, 29.03], [-2.81, 3.09, 29.02], [-9.25, 0.17, 29.0], [-7.69, 3.15, 29.01], [-6.13, 4.57, 29.03], [-1.15, 1.64, 29.04], [-8.4, 4.57, 27.52], [-8.52, 1.64, 27.58], [-3.66, 1.68, 27.57], [-3.61, 4.6, 27.62], [-5.25, 3.19, 27.64], [-2.02, 0.27, 27.64], [-0.41, 3.22, 27.61], [-6.85, 0.29, 27.6], [-6.1, 4.6, 26.43], [-1.15, 1.67, 26.44], [-9.35, 0.19, 26.15], [-7.59, 3.12, 26.15], [-4.51, 0.19, 26.12], [-2.74, 3.11, 26.14], [-1.32, 4.6, 26.43], [-5.93, 1.68, 26.41]], "largest_force_eV_per_A": 0.143}, "notes_on_the_results": {"warnings": ["Relaxation hadn't settled in the joined cell (0.14 eV/Å)."]}, "run_times": ["structure search with the learned potential PET-MAD and D3 (164 atoms): 336 s on 16 vCPUs (AMD EPYC).", "r²SCAN+rVV10 potentials and edges of a bulk crystal in our DFT code (6 atoms): 6 s on 16 vCPUs (AMD EPYC).", "HSE06 band edges of a bulk crystal in our DFT code (6 atoms): 20 s on 16 vCPUs (Intel Xeon).", "r²SCAN+rVV10 relaxation of a slab in our DFT code, 11 runs (80 to 164 atoms): 173 to 4,106 s each on 16 vCPUs (AMD EPYC, Intel Xeon).", "r²SCAN+rVV10 single point of a slab in our DFT code, 2 runs (164 atoms): 503 to 743 s each on 60 vCPUs (Intel Xeon).", "r²SCAN+rVV10 single point of a slab in our DFT code, 4 runs (80 to 84 atoms): 127 to 210 s each on 16 vCPUs (AMD EPYC, Intel Xeon).", "r²SCAN+rVV10 relaxation of a slab in our DFT code, 2 runs (164 atoms): 4,616 to 5,132 s each on 16 vCPUs (Intel Xeon).", "r²SCAN+rVV10 single point of a slab in our DFT code (164 atoms): 3,548 s on 60 vCPUs (Intel Xeon)."]}